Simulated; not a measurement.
{"material": "amorphous Si₆₄Ta₃₆ oxide", "family": "silicate, aluminate and oxynitride glasses", "design": {"Al": 0, "Mg": 0, "Sr": 0, "La": 0, "Y": 0, "Sc": 0, "Ta": 36, "Ti": 0, "nitrogen": 0}, "nominal_atomic_percent": {"Si": 20.13, "Ta": 11.32, "O": 68.55}, "method": "One small cell of this glass, which a learned potential quenched from the melt. r²SCAN in the DFT code relaxed the atoms without spin, in a cell whose volume the potential had set, and HSE06 was run on the result. A gap lies between a cell's highest filled and lowest empty levels at Γ, so tail and defect states count. The formation energy is from the elements' crystals and O₂ and N₂ molecules, with no correction. The quench is many orders of magnitude faster than any real melt's, and the glass has no hydrogen or pores, so a deposited film may be denser or lighter. This composition may crystallise or unmix when it is really melted.", "check_against_measurements": "None of these values has been checked against measurements.", "atoms_in_the_cell": {"O": 57, "Si": 16, "Ta": 10}, "shows_crystalline_order": false, "formation_energy_ev_per_atom": -2.901, "r2scan_gap_ev": 3.866, "hse06_gap_ev": 5.028, "relaxation": {"converged": true, "steps": 10, "energy_change_ev": -0.312, "largest_force_left_ev_per_angstrom": 0.037}, "structure_from_the_learned_potential": {"cubic_cell_side_angstrom": 10.93, "positions_angstrom": {"O": [[2.951, 10.632, 4.877], [5.128, 6.819, 4.686], [8.704, 6.882, 9.257], [2.523, 7.09, 4.393], [5.839, 8.82, 2.063], [0.186, 7.016, 2.637], [7.861, 2.629, 4.676], [3.921, 5.29, 2.902], [8.699, 9.416, 9.93], [8.461, 1.038, 9.681], [3.059, 5.521, 9.325], [1.952, 4.074, 7.582], [6.981, 2.873, 10.682], [1.841, 0.43, 7.209], [2.349, 0.385, 2.164], [6.505, 5.266, 9.894], [4.897, 4.1, 0.771], [9.632, 0.988, 3.709], [10.786, 8.217, 7.897], [4.595, 10.519, 6.843], [1.552, 8.846, 1.351], [6.076, 6.197, 1.78], [0.724, 1.519, 0.259], [3.675, 2.372, 4.03], [4.798, 3.376, 9.19], [8.616, 1.621, 1.345], [2.323, 9.026, 7.099], [7.892, 7.691, 0.807], [8.25, 5.285, 4.179], [0.369, 9.284, 4.589], [7.869, 0.252, 5.539], [9.98, 10.681, 7.981], [7.523, 7.579, 3.534], [7.275, 10.426, 7.934], [0.318, 2.24, 8.681], [8.014, 6.423, 6.937], [7.734, 10.485, 2.586], [10.683, 6.691, 5.807], [6.251, 3.857, 2.99], [3.356, 4.831, 5.35], [5.123, 0.418, 2.072], [0.406, 5.945, 8.99], [1.606, 6.386, 0.415], [1.529, 2.849, 5.382], [6.331, 4.722, 5.488], [10.373, 7.769, 0.182], [5.554, 10.46, 4.261], [10.247, 10.495, 1.611], [1.199, 10.091, 9.927], [9.96, 1.912, 6.147], [4.013, 2.836, 6.653], [10.184, 4.526, 7.15], [6.048, 8.061, 9.033], [6.757, 8.408, 5.987], [9.658, 3.198, 10.527], [1.265, 3.959, 10.501], [5.156, 5.75, 7.525]], "Si": [[9.063, 0.437, 2.32], [2.991, 10.399, 6.5], [5.282, 4.853, 2.131], [0.695, 7.481, 1.15], [5.786, 3.883, 10.37], [8.899, 7.944, 10.522], [7.213, 4.025, 4.307], [8.413, 2.184, 10.791], [3.762, 6.046, 4.334], [8.877, 1.439, 5.067], [3.119, 3.194, 5.35], [1.593, 5.469, 10.006], [6.159, 10.257, 2.732], [8.599, 10.609, 8.851], [6.874, 7.557, 2.042], [0.271, 2.738, 10.227]], "Ta": [[0.374, 3.049, 6.962], [3.823, 4.393, 7.915], [1.038, 10.657, 0.882], [6.648, 6.529, 8.49], [7.017, 6.578, 5.128], [0.793, 9.877, 8.101], [10.066, 6.442, 7.667], [3.733, 0.606, 3.419], [0.672, 7.569, 4.409], [6.421, 10.183, 6.252]]}}, "structure_relaxed_by_dft": {"cubic_cell_side_angstrom": 10.93, "positions_angstrom": {"O": [[2.894, 10.681, 4.893], [5.179, 6.814, 4.698], [8.737, 6.759, 9.271], [2.601, 7.128, 4.39], [5.798, 8.86, 2.02], [0.254, 6.932, 2.602], [8.035, 2.748, 4.514], [3.935, 5.288, 2.922], [8.725, 9.326, 9.858], [8.478, 0.945, 9.817], [3.105, 5.454, 9.334], [1.974, 3.983, 7.644], [6.921, 2.749, 10.774], [1.823, 0.442, 7.255], [2.301, 0.387, 2.175], [6.588, 5.159, 9.918], [4.88, 4.128, 0.766], [9.635, 0.852, 3.79], [10.741, 8.249, 7.933], [4.524, 10.473, 6.846], [1.481, 8.857, 1.313], [6.069, 6.239, 1.803], [0.629, 1.518, 0.275], [3.725, 2.379, 4.031], [4.825, 3.306, 9.217], [8.666, 1.682, 1.45], [2.186, 9.027, 7.049], [7.879, 7.707, 0.795], [8.243, 5.423, 4.025], [0.474, 9.19, 4.466], [7.724, 0.439, 5.567], [9.915, 10.71, 7.964], [7.506, 7.709, 3.521], [7.221, 10.459, 7.968], [0.261, 2.226, 8.708], [8.071, 6.501, 6.884], [7.672, 10.528, 2.578], [10.702, 6.716, 5.823], [6.274, 3.892, 2.96], [3.375, 4.834, 5.365], [5.057, 0.446, 2.077], [0.498, 5.989, 8.93], [1.658, 6.389, 0.374], [1.552, 2.857, 5.392], [6.456, 4.767, 5.443], [10.371, 7.705, 0.169], [5.477, 10.486, 4.257], [10.206, 10.477, 1.616], [1.122, 10.134, 9.928], [9.958, 1.949, 6.15], [4.038, 2.825, 6.644], [10.228, 4.534, 7.154], [6.153, 7.929, 9.028], [6.76, 8.521, 5.956], [9.59, 3.206, 10.524], [1.203, 3.973, 10.496], [5.199, 5.652, 7.583]], "Si": [[9.041, 0.424, 2.367], [2.922, 10.378, 6.507], [5.286, 4.878, 2.129], [0.707, 7.441, 1.123], [5.806, 3.835, 10.408], [8.9, 7.87, 10.502], [7.293, 4.112, 4.217], [8.4, 2.157, 10.863], [3.801, 6.046, 4.351], [8.868, 1.488, 5.071], [3.13, 3.197, 5.357], [1.624, 5.453, 9.981], [6.095, 10.285, 2.721], [8.558, 10.585, 8.872], [6.854, 7.612, 2.031], [0.203, 2.751, 10.239]], "Ta": [[0.406, 3.045, 6.998], [3.878, 4.326, 7.948], [0.999, 10.671, 0.906], [6.748, 6.409, 8.491], [7.067, 6.632, 5.081], [0.718, 9.933, 8.116], [10.107, 6.462, 7.649], [3.692, 0.615, 3.435], [0.729, 7.483, 4.371], [6.358, 10.243, 6.284]]}}, "run_times": ["a learned potential's quench at 7 K/ps in LAMMPS, 4 melts to a run, 4 runs (397 to 404 atoms): 2,920 to 4,654 s each on 4 vCPUs (AMD EPYC, Intel Xeon).", "a learned potential's quench of 6 small cells in LAMMPS (83 atoms): 178 s on 4 vCPUs (AMD EPYC).", "r²SCAN relaxation, 6 runs (76 to 83 atoms): 36 to 100 s each on 16 vCPUs (AMD EPYC, Intel Xeon).", "r²SCAN single point, 6 runs (76 to 83 atoms): 5 to 16 s each on 16 vCPUs (AMD EPYC, Intel Xeon).", "HSE06 single point, 6 runs (76 to 83 atoms): 12 to 35 s each on 16 vCPUs (AMD EPYC, Intel Xeon)."]}